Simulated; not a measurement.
{"formula": "Sr3Sc2(SeO3)6", "space_group": "R-3c", "property": "effective masses", "method": {"name": "r²SCAN without spin–orbit coupling or phonons, as the bare bands' conductivity masses, averaged over each edge's carriers at 300 K", "program": "The DFT code and BoltzTraP2 26.3.1"}, "notes": ["A carrier's mass is the harmonic mean over directions.", "The distance to the next band is the least at one k-point, among the states within 0.1 eV of the edge.", "A density-of-states mass gives the effective density of states at 300 K, and can lie under the conductivity mass where a band isn't parabolic.", "Coordinates of k are in the reciprocal axes of the conventional cell.", "The remaining notes are on the crystal's structure and ground state.", "The gap in r²SCAN is typically 20 to 30% too narrow, by our tests."], "caution": "Some of these results are doubtful; see the notes after them.", "structure": {"cell": {"a": 8.906, "c": 40.398}, "sites": [["Sr", "18e", 0.4133, 0, 0.25], ["Sc", "6a", 0, 0, 0.25], ["Sc", "6b", 0, 0, 0], ["Se", "36f", 0.0063, 0.291, 0.8033], ["O", "36f", 0.0464, 0.2063, 0.0313], ["O", "36f", 0.0646, 0.2397, 0.3895], ["O", "36f", 0.102, 0.2198, 0.2188]], "relaxed_in": "r²SCAN", "starting_structure": "a guess, made by putting other elements into another crystal's structure, and relaxing or resizing it with learned potentials"}, "values": {"electron_mass_mₑ": 6.2, "electron_masses_by_direction_mₑ": {"in the ab plane": 6.6, "along c": 5.5}, "electron_density_of_states_mass_mₑ": 6.2, "effective_density_of_conduction_states_at_300_K_per_cm3": 3.9e+20, "conduction_bottom_at": "Γ", "distance_to_the_next_conduction_band_eV": 0.0, "hole_mass_mₑ": 24, "hole_masses_by_direction_mₑ": {"in the ab plane": 23, "along c": 27}, "hole_density_of_states_mass_mₑ": 17, "effective_density_of_valence_states_at_300_K_per_cm3": 1.8e+21, "valence_top_at": "zone-boundary point k = (0, 0.5, 1)", "distance_to_the_next_valence_band_eV": 0.0}, "ground_state": {"method": "r²SCAN", "program": "dft", "energy_above_hull_meV_per_atom": 0, "magnetic_order": "none"}, "notes_on_the_results": {"notes": ["The valence band comes within 0.02 eV of its top at Γ too."], "on_the_method": {"known_error": "We have no test on bands as narrow as its electrons' and holes', whose masses depend strongly on the functional, and whose real carriers often hop as small polarons."}}, "run_times": {"this_property": ["r²SCAN single point with band energies, 6 runs (58 atoms, 16 k-points): from 11 s (bands at 3 k-points) to 5.2 min (bands at 163 k-points) on 16 vCPUs, summing to 13 min.", "BoltzTraP2, band interpolation and Boltzmann transport (58 atoms, 18 bands, 224 irreducible k-points): 7 s on 4 vCPUs (Intel Xeon).", "Together these used 3.5 vCPU-hours."]}}